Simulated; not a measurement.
{"material": "Fm-3m CrN(100) on Pm-3m KMgH₃(110)", "family": "junctions of semiconductors and insulators", "design": {"substrate": "KMgH3", "film": "CrN", "fit": 1}, "method": "One abrupt interface between two stoichiometric slabs in vacuum, at 0 K, with the film strained to the substrate. Indices are on the axes of each space group's standard setting. Each crystal was relaxed beforehand in r²SCAN+rVV10 in VASP. The learned potential PET-MAD ranked its faces and endings, and with D3 chose the arrangement, and but for magnetic metals and some other magnets set the film's thinning and inner displacements and each slab's far face, which DFT holds as they are. r²SCAN+rVV10 in our DFT code (PAW, 480 eV, dipole correction) relaxed up to 6 Å on each side of the interface, and the same atoms of each slab alone, for up to three pairs of endings. The values are those of the pair with the highest work of separation less the cost of its two cuts, which is the potential's less what the bare slabs gain in DFT. Band edges are those of the unstrained bulk crystals in HSE06, plus any spin–orbit shift from r²SCAN in VASP, lined up by the atoms' potentials in each slab's middle, and followed to the interface along any field there.", "check_against_measurements": {"summary": "The valence offsets were compared with published measurements on 103 pairs, whatever face was measured, and the conduction offsets on 40, many of them derived from measured gaps. They were 0.91 and 0.93 eV off (root mean square). Half of the valence offsets were within 0.38 eV, but 19 missed by over 1 eV, and the worst by 3.9 eV. Sorted afterwards, those with a face that is said to be made neutral by a partly filled plane, or with a warning of a field, did no better than predicting no change, and those with a gap of over 6 eV were about 1.2 eV off. The work and the dipole are unchecked. About a fifth of the library was added after this comparison: most of its magnets, ordered alloys and semimetals, every crystal of over 24 atoms, and those with Pr, Nd or a noble gas.", "properties": {"valence offset": {"bar": "missed, with a mean error in a change of 0.92 eV, against a bar of 0.35 and 1.76 for predicting no change", "least_change_taken_as_resolved": "0.95 eV"}, "conduction offset": {"bar": "missed, with a mean error in a change of 0.70 eV, against a bar of 0.35 and 1.42 for predicting no change", "least_change_taken_as_resolved": "0.95 eV"}}}, "known_limit": "Our DFT code often warns that a k-mesh, which is shifted off Γ, lacks the crystal's symmetry. For 107 bulk crystals with that warning, the HSE06 gaps were within 0.1 eV of VASP's. Its effect on the slabs is untested.", "warnings": ["Real CrN has another antiferromagnetic order than this one.", "HSE06 can miss a magnet's gap by over 1 eV. It makes those of iron(III)'s and chromium(III)'s oxides too wide, and those of manganese(II)'s compounds too narrow.", "Nothing tests how far the two crystals would react in time, or whether this interface could be grown. Other faces, endings or oxygen contents can give very different values."], "caution": "Some of these results are doubtful; see the notes after them.", "substrate": {"formula": "KMgH3", "space_group": "Pm-3m", "lattice_lengths_A": [3.974, 3.974, 3.974], "face": "(110)", "cells_in_the_ending": 1, "outer_planes_before_relaxing": "H, KMgH at 1.4 Å, H₂ at 2.8 Å (the cut goes through a plane of H₂, and leaves it partly filled, with H)", "on_the_relaxed_bare_face": "each element's outermost atom lies at a depth of 0.0 Å for H, 1.0 Å for K and 1.3 Å for Mg", "hse06_gap_eV": 3.62, "r2scan_rvv10_gap_without_spin_orbit_coupling_eV": 3.22, "spin_orbit_coupling_included": false, "bare_ionisation_energy_eV": 6.0, "bare_electron_affinity_eV": 2.38}, "film": {"formula": "CrN", "space_group": "Fm-3m", "lattice_lengths_A": [4.15, 4.15, 4.15], "face": "(100)", "cells_in_the_ending": 1, "outer_planes_before_relaxing": "Cr₂N₂, Cr₂N₂ at 2.1 Å", "on_the_relaxed_bare_face": "each element's outermost atom lies at a depth of 0.0 Å for N and 0.1 Å for Cr", "space_group_note": "The group is that without the spins. The cell was relaxed in a magnetic order of lower symmetry.", "note": "The lattice lengths are the unstrained crystal's, and the bare levels the strained film's.", "hse06_gap_eV": 1.62, "r2scan_rvv10_gap_without_spin_orbit_coupling_eV": 0.29, "spin_orbit_coupling_included": false, "bare_ionisation_energy_eV": 4.87, "bare_electron_affinity_eV": 3.25}, "fit": "4 cells of CrN(100) on 3 of KMgH₃(110), with [01-1] along [1-10], in 67.0 Å² and 281 atoms; the film is strained by −0.2% and −2.5% in the plane and +1.5% along its normal", "values": {"valence_offset_eV": 1.68, "conduction_offset_eV": -0.31, "work_of_separation_J_per_m2": 0.95, "shortest_distance_across_A": 1.7, "interface_dipole_eV": 0.55, "alignment": "straddling (type I), with the lower conduction edge in CrN and the higher valence edge in CrN"}, "standard_errors": {}, "definitions": {"valence_offset_eV": "The film's valence edge less the substrate's.", "conduction_offset_eV": "The film's conduction edge less the substrate's.", "work_of_separation_J_per_m2": "The energy to part the interface into two relaxed slabs, with the film still strained.", "shortest_distance_across_A": "The shortest distance between an atom of the substrate and one of the film.", "interface_dipole_eV": "How far joining raises the film's levels against the substrate's, from where a common vacuum level puts them."}, "search": ["the learned potential PET-MAD, with D3's dispersion, relaxed 32 placings, and has a work of separation of 0.76 J/m² for this one", "KMgH₃ ends, before relaxing and in one cell of its face, in H, KMgH at 1.4 Å, H₂ at 2.8 Å (the cut goes through a plane of H₂, and leaves it partly filled, with H)", "CrN ends, before relaxing and in one cell of its face, in Cr₂N₂, Cr₂N₂ at 2.1 Å", "the potential has no spin, and was given Al in place of Cr", "in the search, magnetic CrN kept its bulk's structure throughout"], "other_endings": [], "bonding": "shortest distance across 1.70 Å (Cr–H, the film's atom first); contacts within 1.17 times their covalent radii and 0.7 Å of both atoms' shortest: Cr–H 4.5 per nm² at 1.70–1.73 Å, N–K 4.5 per nm² at 2.93–3.19 Å, Cr–K 6.0 per nm² at 3.20–3.46 Å", "magnetism": ["bulk CrN is antiferromagnetic, with 2.8 µB on Cr, which came lowest from 3 collinear starts in VASP's r²SCAN before it was relaxed, by 23 meV for each magnetic atom; longer and non-collinear orders weren't tried, and the real crystal's may differ", "in our DFT code's spheres, which differ from VASP's, its magnetic atoms nearest the interface have 2.0 to 2.3 µB on Cr, against 2.3 µB on Cr at the bare face; inside the slab they have 2.3 µB on Cr", "CrN's cells are counted as magnetic ones, and its slab's moments needn't cancel", "with spins started as in the bulk, the joined cell has 0.0 µB, and its parts 0.0"], "moments_of_the_structures_atoms_bohr_magnetons": [-0.0, -0.0, 0.0, -0.0, -0.0, -0.0, 0.0, -0.0, -0.0, 0.0, -0.0, -0.0, 0.0, -0.0, -0.0, -0.0, -0.0, -0.0, 0.0, -0.0, -0.0, -0.0, -0.0, 0.0, -0.0, -0.0, -0.0, -0.0, -0.0, -0.0, -0.0, -0.0, -0.0, -0.0, -0.01, 0.0, -0.0, 0.0, -0.0, -0.0, 0.0, 0.0, 0.0, -0.0, -0.0, -0.0, -0.0, -0.0, -0.0, -0.0, -0.0, -0.0, -0.0, -0.0, -0.0, -0.0, -0.0, -0.0, 0.0, -0.0, -0.0, -0.0, -0.0, -0.0, -0.0, -0.0, -0.0, -0.0, -0.0, -0.01, -0.0, 0.0, -0.0, -0.0, -0.0, 0.0, 0.0, 0.0, 0.0, -0.0, -0.0, 0.0, -0.0, -0.0, -0.0, -0.0, -0.0, -0.0, 0.0, -0.0, -0.0, -0.0, -0.0, -0.0, -0.0, -0.0, -0.0, -0.0, -0.0, -0.0, -0.0, -0.0, -0.0, -0.0, -0.01, 2.38, -0.01, -2.38, 0.01, 2.32, 0.04, -2.32, -0.04, 2.33, -0.0, -2.33, 0.0, 2.33, -0.0, -2.33, 0.0, 2.33, 0.0, -2.33, 0.0, 2.33, 0.0, -2.33, 0.0, 2.33, 0.0, -2.33, -0.0, 2.32, 0.01, -2.32, -0.0, 2.3, 0.01, -2.31, 0.01, 2.25, -0.01, -2.28, 0.04, 2.05, 0.02, -2.26, 0.0, 2.38, -0.01, -2.38, 0.01, 2.32, 0.04, -2.32, -0.04, 2.33, -0.0, -2.33, 0.0, 2.33, -0.0, -2.33, 0.0, 2.33, 0.0, -2.33, 0.0, 2.33, -0.0, -2.33, 0.0, 2.33, 0.0, -2.33, -0.0, 2.32, 0.0, -2.32, -0.0, 2.31, 0.0, -2.31, 0.01, 2.26, -0.03, -2.26, 0.03, 2.01, 0.01, -2.23, 0.01, 2.38, -0.01, -2.38, 0.01, 2.32, 0.04, -2.32, -0.04, 2.33, -0.0, -2.33, 0.0, 2.33, -0.0, -2.33, 0.0, 2.33, 0.0, -2.33, 0.0, 2.33, 0.0, -2.33, 0.0, 2.33, 0.0, -2.33, -0.0, 2.32, 0.01, -2.32, -0.0, 2.3, 0.0, -2.31, 0.01, 2.26, -0.01, -2.26, 0.04, 2.21, 0.01, -2.21, 0.01, 2.38, -0.01, -2.38, 0.01, 2.32, 0.04, -2.32, -0.04, 2.33, -0.0, -2.33, 0.0, 2.33, -0.0, -2.33, 0.0, 2.33, 0.0, -2.33, -0.0, 2.33, 0.0, -2.33, 0.0, 2.33, 0.0, -2.33, -0.0, 2.32, 0.01, -2.32, -0.0, 2.31, 0.01, -2.32, 0.01, 2.25, -0.0, -2.28, 0.04, 2.01, 0.02, -2.23, 0.0], "structure": {"cell_A": [[0.0, 5.619, 0.0], [-11.921, 0.0, 0.0], [0.0, 0.0, 56.0]], "symbols": "H K Mg H H H K Mg H H H K Mg H H H K Mg H H H K Mg H H H K Mg H H H K Mg H H H K Mg H H H K Mg H H H K Mg H H H K Mg H H H K Mg H H H K Mg H H H K Mg H H H K Mg H H H K Mg H H H K Mg H H H K Mg H H H K Mg H H H K Mg H H H K Mg H H Cr N Cr N Cr N Cr N Cr N Cr N Cr N Cr N Cr N Cr N Cr N Cr N Cr N Cr N Cr N Cr N Cr N Cr N Cr N Cr N Cr N Cr N Cr N Cr N Cr N Cr N Cr N Cr N Cr N Cr N Cr N Cr N Cr N Cr N Cr N Cr N Cr N Cr N Cr N Cr N Cr N Cr N Cr N Cr N Cr N Cr N Cr N Cr N Cr N Cr N Cr N Cr N Cr N Cr N Cr N Cr N Cr N Cr N Cr N Cr N Cr N Cr N Cr N Cr N Cr N Cr N Cr N Cr N Cr N Cr N Cr N Cr N Cr N Cr N Cr N Cr N Cr N Cr N Cr N Cr N Cr N Cr N Cr N Cr N Cr N Cr N Cr N Cr N", "substrate_atoms": 105, "positions_from_the_learned_potential_A": [[-5.96, 4.11, 6.99], [-7.95, 5.52, 8.01], [-5.96, 2.91, 8.35], [-7.95, 2.63, 8.33], [-5.96, 1.32, 9.52], [-5.96, 4.16, 9.76], [-7.95, 2.78, 11.06], [-5.96, 5.61, 11.02], [-7.95, 0.01, 11.04], [-5.96, 4.21, 12.44], [-5.96, 1.4, 12.44], [-7.95, 0.0, 13.84], [-5.96, 2.81, 13.84], [-7.95, 2.81, 13.84], [-5.96, 1.4, 15.25], [-5.96, 4.21, 15.25], [-7.95, 2.81, 16.65], [-5.96, 0.0, 16.65], [-7.95, 0.0, 16.65], [-5.96, 4.21, 18.06], [-5.96, 1.4, 18.06], [-7.95, 0.0, 19.46], [-5.96, 2.81, 19.46], [-7.95, 2.81, 19.46], [-5.96, 1.41, 20.86], [-5.96, 4.22, 20.83], [-7.96, 2.79, 22.22], [-5.96, 5.61, 22.21], [-7.96, 0.01, 22.27], [-5.96, 4.18, 23.52], [-5.97, 1.33, 23.66], [-7.8, 5.57, 25.04], [-5.96, 2.86, 24.9], [-7.88, 2.56, 24.86], [-5.97, 4.16, 26.15], [-1.99, 4.11, 6.99], [-3.98, 5.52, 8.01], [-1.99, 2.91, 8.35], [-3.98, 2.63, 8.33], [-1.99, 1.32, 9.52], [-1.99, 4.16, 9.76], [-3.98, 2.78, 11.06], [-1.99, 5.61, 11.02], [-3.98, 0.01, 11.04], [-1.99, 4.21, 12.44], [-1.99, 1.4, 12.44], [-3.97, 0.0, 13.84], [-1.99, 2.81, 13.84], [-3.97, 2.81, 13.84], [-1.99, 1.4, 15.25], [-1.99, 4.21, 15.25], [-3.97, 2.81, 16.65], [-1.99, 0.0, 16.65], [-3.97, 0.0, 16.65], [-1.99, 4.21, 18.06], [-1.99, 1.4, 18.06], [-3.97, 0.0, 19.46], [-1.99, 2.81, 19.46], [-3.97, 2.81, 19.46], [-1.98, 1.42, 20.91], [-1.98, 4.22, 20.88], [-3.97, 2.79, 22.22], [-1.99, 5.61, 22.28], [-3.96, 0.01, 22.27], [-1.98, 4.21, 23.66], [-1.92, 1.37, 23.86], [-4.14, 5.57, 25.04], [-2.1, 2.91, 25.11], [-4.05, 2.57, 24.86], [-2.73, 4.15, 26.22], [-9.94, 4.11, 6.99], [-0.0, 5.52, 8.01], [-9.93, 2.91, 8.35], [-0.0, 2.63, 8.33], [-9.94, 1.32, 9.52], [-9.94, 4.16, 9.76], [-0.0, 2.78, 11.06], [-9.93, 5.61, 11.02], [-0.0, 0.01, 11.04], [-9.93, 4.21, 12.44], [-9.93, 1.4, 12.44], [0.0, 0.0, 13.84], [-9.93, 2.81, 13.84], [0.0, 2.81, 13.84], [-9.93, 1.4, 15.25], [-9.93, 4.21, 15.25], [0.0, 2.81, 16.65], [-9.93, 0.0, 16.65], [0.0, 0.0, 16.65], [-9.93, 4.21, 18.06], [-9.93, 1.4, 18.06], [0.0, 0.0, 19.46], [-9.93, 2.81, 19.46], [0.0, 2.81, 19.46], [-9.95, 1.42, 20.91], [-9.94, 4.22, 20.88], [-0.0, 2.81, 22.31], [-9.93, 5.61, 22.27], [-0.0, 0.0, 22.32], [-9.94, 4.2, 23.65], [-10.0, 1.36, 23.86], [-11.92, 5.59, 25.02], [-9.83, 2.9, 25.1], [-0.01, 2.92, 25.24], [-9.22, 4.15, 26.22], [-8.96, 2.28, 49.01], [-7.47, 0.88, 49.01], [-8.96, 5.09, 49.01], [-7.47, 3.69, 49.01], [-7.47, 0.77, 46.91], [-8.96, 4.99, 46.91], [-7.47, 3.58, 46.91], [-8.96, 2.18, 46.91], [-8.96, 4.89, 44.81], [-7.47, 3.48, 44.81], [-8.96, 2.08, 44.81], [-7.47, 0.67, 44.81], [-7.47, 3.38, 42.7], [-8.96, 1.98, 42.7], [-7.47, 0.57, 42.7], [-8.96, 4.79, 42.7], [-8.96, 1.87, 40.6], [-7.47, 0.47, 40.6], [-8.96, 4.68, 40.6], [-7.47, 3.28, 40.6], [-7.47, 0.37, 38.5], [-8.96, 4.58, 38.5], [-7.47, 3.18, 38.5], [-8.96, 1.77, 38.5], [-8.96, 4.48, 36.4], [-7.47, 3.08, 36.4], [-8.96, 1.67, 36.4], [-7.47, 0.27, 36.4], [-7.47, 2.97, 34.29], [-8.96, 1.57, 34.29], [-7.47, 0.16, 34.29], [-8.96, 4.38, 34.29], [-8.96, 1.47, 32.19], [-7.47, 0.06, 32.19], [-8.96, 4.28, 32.19], [-7.47, 2.87, 32.19], [-7.47, 5.58, 30.09], [-8.96, 4.17, 30.09], [-7.47, 2.77, 30.09], [-8.96, 1.36, 30.09], [-5.98, 4.07, 27.98], [-7.47, 2.67, 27.98], [-5.98, 1.26, 27.98], [-7.47, 5.48, 27.98], [-0.02, 2.28, 49.01], [-10.45, 0.88, 49.01], [-0.02, 5.09, 49.01], [-10.45, 3.69, 49.01], [-10.45, 0.77, 46.91], [-0.02, 4.99, 46.91], [-10.45, 3.58, 46.91], [-0.02, 2.18, 46.91], [-0.02, 4.89, 44.81], [-10.45, 3.48, 44.81], [-0.02, 2.08, 44.81], [-10.45, 0.67, 44.81], [-10.45, 3.38, 42.7], [-0.02, 1.98, 42.7], [-10.45, 0.57, 42.7], [-0.02, 4.79, 42.7], [-0.02, 1.87, 40.6], [-10.45, 0.47, 40.6], [-0.02, 4.68, 40.6], [-10.45, 3.28, 40.6], [-10.45, 0.37, 38.5], [-0.02, 4.58, 38.5], [-10.45, 3.18, 38.5], [-0.02, 1.77, 38.5], [-0.02, 4.48, 36.4], [-10.45, 3.08, 36.4], [-0.02, 1.67, 36.4], [-10.45, 0.27, 36.4], [-10.45, 2.97, 34.29], [-0.02, 1.57, 34.29], [-10.45, 0.16, 34.29], [-0.02, 4.38, 34.29], [-0.02, 1.47, 32.19], [-10.45, 0.06, 32.19], [-0.02, 4.28, 32.19], [-10.45, 2.87, 32.19], [-10.45, 5.58, 30.09], [-0.02, 4.17, 30.09], [-10.45, 2.77, 30.09], [-0.02, 1.36, 30.09], [-8.96, 4.07, 27.98], [-10.45, 2.67, 27.98], [-8.96, 1.26, 27.98], [-10.45, 5.48, 27.98], [-3.0, 2.28, 49.01], [-1.51, 0.88, 49.01], [-3.0, 5.09, 49.01], [-1.51, 3.69, 49.01], [-1.51, 0.77, 46.91], [-3.0, 4.99, 46.91], [-1.51, 3.58, 46.91], [-3.0, 2.18, 46.91], [-3.0, 4.89, 44.81], [-1.51, 3.48, 44.81], [-3.0, 2.08, 44.81], [-1.51, 0.67, 44.81], [-1.51, 3.38, 42.7], [-3.0, 1.98, 42.7], [-1.51, 0.57, 42.7], [-3.0, 4.79, 42.7], [-3.0, 1.87, 40.6], [-1.51, 0.47, 40.6], [-3.0, 4.68, 40.6], [-1.51, 3.28, 40.6], [-1.51, 0.37, 38.5], [-3.0, 4.58, 38.5], [-1.51, 3.18, 38.5], [-3.0, 1.77, 38.5], [-3.0, 4.48, 36.4], [-1.51, 3.08, 36.4], [-3.0, 1.67, 36.4], [-1.51, 0.27, 36.4], [-1.51, 2.97, 34.29], [-3.0, 1.57, 34.29], [-1.51, 0.16, 34.29], [-3.0, 4.38, 34.29], [-3.0, 1.47, 32.19], [-1.51, 0.06, 32.19], [-3.0, 4.28, 32.19], [-1.51, 2.87, 32.19], [-1.51, 5.58, 30.09], [-3.0, 4.17, 30.09], [-1.51, 2.77, 30.09], [-3.0, 1.36, 30.09], [-0.02, 4.07, 27.98], [-1.51, 2.67, 27.98], [-0.02, 1.26, 27.98], [-1.51, 5.48, 27.98], [-5.98, 2.28, 49.01], [-4.49, 0.88, 49.01], [-5.98, 5.09, 49.01], [-4.49, 3.69, 49.01], [-4.49, 0.77, 46.91], [-5.98, 4.99, 46.91], [-4.49, 3.58, 46.91], [-5.98, 2.18, 46.91], [-5.98, 4.89, 44.81], [-4.49, 3.48, 44.81], [-5.98, 2.08, 44.81], [-4.49, 0.67, 44.81], [-4.49, 3.38, 42.7], [-5.98, 1.98, 42.7], [-4.49, 0.57, 42.7], [-5.98, 4.79, 42.7], [-5.98, 1.87, 40.6], [-4.49, 0.47, 40.6], [-5.98, 4.68, 40.6], [-4.49, 3.28, 40.6], [-4.49, 0.37, 38.5], [-5.98, 4.58, 38.5], [-4.49, 3.18, 38.5], [-5.98, 1.77, 38.5], [-5.98, 4.48, 36.4], [-4.49, 3.08, 36.4], [-5.98, 1.67, 36.4], [-4.49, 0.27, 36.4], [-4.49, 2.97, 34.29], [-5.98, 1.57, 34.29], [-4.49, 0.16, 34.29], [-5.98, 4.38, 34.29], [-5.98, 1.47, 32.19], [-4.49, 0.06, 32.19], [-5.98, 4.28, 32.19], [-4.49, 2.87, 32.19], [-4.49, 5.58, 30.09], [-5.98, 4.17, 30.09], [-4.49, 2.77, 30.09], [-5.98, 1.36, 30.09], [-3.0, 4.07, 27.98], [-4.49, 2.67, 27.98], [-3.0, 1.26, 27.98], [-4.49, 5.48, 27.98]], "relaxed_positions_A": [[-5.96, 4.11, 6.99], [-7.95, 5.52, 8.01], [-5.96, 2.91, 8.35], [-7.95, 2.63, 8.33], [-5.96, 1.32, 9.52], [-5.96, 4.16, 9.76], [-7.95, 2.78, 11.06], [-5.96, 5.61, 11.02], [-7.95, 0.01, 11.04], [-5.96, 4.21, 12.44], [-5.96, 1.4, 12.44], [-7.95, 0.0, 13.84], [-5.96, 2.81, 13.84], [-7.95, 2.81, 13.84], [-5.96, 1.4, 15.25], [-5.96, 4.21, 15.25], [-7.95, 2.81, 16.65], [-5.96, 0.0, 16.65], [-7.95, 0.0, 16.65], [-5.96, 4.21, 18.06], [-5.96, 1.4, 18.06], [-7.95, 0.0, 19.46], [-5.96, 2.81, 19.46], [-7.95, 2.81, 19.46], [-5.96, 1.41, 20.86], [-5.96, 4.22, 20.83], [-7.97, 2.8, 22.26], [-5.96, 5.62, 22.23], [-7.96, 0.01, 22.26], [-5.96, 4.19, 23.55], [-5.96, 1.34, 23.67], [-7.8, 5.6, 25.06], [-5.96, 2.85, 24.95], [-7.89, 2.61, 24.89], [-5.97, 4.22, 26.16], [-1.99, 4.11, 6.99], [-3.98, 5.52, 8.01], [-1.99, 2.91, 8.35], [-3.98, 2.63, 8.33], [-1.99, 1.32, 9.52], [-1.99, 4.16, 9.76], [-3.98, 2.78, 11.06], [-1.99, 5.61, 11.02], [-3.98, 0.01, 11.04], [-1.99, 4.21, 12.44], [-1.99, 1.4, 12.44], [-3.97, 0.0, 13.84], [-1.99, 2.81, 13.84], [-3.97, 2.81, 13.84], [-1.99, 1.4, 15.25], [-1.99, 4.21, 15.25], [-3.97, 2.81, 16.65], [-1.99, 0.0, 16.65], [-3.97, 0.0, 16.65], [-1.99, 4.21, 18.06], [-1.99, 1.4, 18.06], [-3.97, 0.0, 19.46], [-1.99, 2.81, 19.46], [-3.97, 2.81, 19.46], [-1.98, 1.41, 20.92], [-1.98, 4.22, 20.88], [-3.95, 2.8, 22.26], [-1.98, 5.6, 22.32], [-3.96, 0.01, 22.26], [-1.99, 4.19, 23.7], [-1.93, 1.35, 23.9], [-4.13, 5.6, 25.06], [-2.06, 2.87, 25.21], [-4.04, 2.61, 24.89], [-2.7, 4.23, 26.22], [-9.94, 4.11, 6.99], [-0.0, 5.52, 8.01], [-9.93, 2.91, 8.35], [-0.0, 2.63, 8.33], [-9.94, 1.32, 9.52], [-9.94, 4.16, 9.76], [-0.0, 2.78, 11.06], [-9.93, 5.61, 11.02], [-0.0, 0.01, 11.04], [-9.93, 4.21, 12.44], [-9.93, 1.4, 12.44], [0.0, 0.0, 13.84], [-9.93, 2.81, 13.84], [0.0, 2.81, 13.84], [-9.93, 1.4, 15.25], [-9.93, 4.21, 15.25], [0.0, 2.81, 16.65], [-9.93, 0.0, 16.65], [0.0, 0.0, 16.65], [-9.93, 4.21, 18.06], [-9.93, 1.4, 18.06], [0.0, 0.0, 19.46], [-9.93, 2.81, 19.46], [0.0, 2.81, 19.46], [-9.95, 1.41, 20.92], [-9.95, 4.22, 20.88], [-0.0, 2.8, 22.35], [-9.94, 5.6, 22.32], [-0.0, -0.0, 22.32], [-9.94, 4.19, 23.7], [-10.0, 1.35, 23.89], [-11.92, 5.59, 25.16], [-9.87, 2.87, 25.2], [-0.0, 2.91, 25.23], [-9.25, 4.23, 26.22], [-8.95, 2.29, 48.91], [-7.46, 0.88, 48.91], [-8.95, 5.1, 48.91], [-7.46, 3.69, 48.91], [-7.46, 0.78, 46.8], [-8.95, 5.0, 46.8], [-7.46, 3.59, 46.8], [-8.95, 2.19, 46.8], [-8.95, 4.9, 44.7], [-7.46, 3.49, 44.7], [-8.95, 2.09, 44.7], [-7.46, 0.68, 44.7], [-7.46, 3.39, 42.6], [-8.95, 1.98, 42.6], [-7.46, 0.58, 42.6], [-8.95, 4.79, 42.6], [-8.95, 1.88, 40.49], [-7.46, 0.48, 40.49], [-8.95, 4.69, 40.49], [-7.46, 3.29, 40.49], [-7.46, 0.38, 38.39], [-8.95, 4.59, 38.39], [-7.46, 3.19, 38.39], [-8.95, 1.78, 38.39], [-8.95, 4.49, 36.29], [-7.46, 3.08, 36.29], [-8.95, 1.68, 36.29], [-7.46, 0.27, 36.29], [-7.46, 2.98, 34.19], [-8.95, 1.58, 34.19], [-7.46, 0.17, 34.19], [-8.95, 4.39, 34.19], [-8.95, 1.46, 32.13], [-7.46, 0.06, 32.13], [-8.95, 4.28, 32.1], [-7.46, 2.87, 32.12], [-7.46, 5.56, 30.0], [-8.95, 4.17, 30.04], [-7.46, 2.78, 30.02], [-8.95, 1.38, 30.02], [-5.97, 4.07, 27.88], [-7.48, 2.65, 27.95], [-5.97, 1.27, 28.06], [-7.48, 5.48, 27.98], [-0.01, 2.29, 48.91], [-10.44, 0.88, 48.91], [-0.01, 5.1, 48.91], [-10.44, 3.69, 48.91], [-10.44, 0.78, 46.8], [-0.01, 5.0, 46.8], [-10.44, 3.59, 46.8], [-0.01, 2.19, 46.8], [-0.01, 4.9, 44.7], [-10.44, 3.49, 44.7], [-0.01, 2.09, 44.7], [-10.44, 0.68, 44.7], [-10.44, 3.39, 42.6], [-0.01, 1.98, 42.6], [-10.44, 0.58, 42.6], [-0.01, 4.79, 42.6], [-0.01, 1.88, 40.49], [-10.44, 0.48, 40.49], [-0.01, 4.69, 40.49], [-10.44, 3.29, 40.49], [-10.44, 0.38, 38.39], [-0.01, 4.59, 38.39], [-10.44, 3.19, 38.39], [-0.01, 1.78, 38.39], [-0.01, 4.49, 36.29], [-10.44, 3.08, 36.29], [-0.01, 1.68, 36.29], [-10.44, 0.27, 36.29], [-10.44, 2.98, 34.19], [-0.01, 1.58, 34.19], [-10.44, 0.17, 34.19], [-0.01, 4.39, 34.19], [-0.01, 1.46, 32.13], [-10.45, 0.06, 32.13], [-0.01, 4.27, 32.13], [-10.44, 2.87, 32.1], [-10.44, 5.56, 30.04], [-0.01, 4.18, 30.03], [-10.42, 2.76, 30.04], [-0.01, 1.38, 30.03], [-8.99, 4.07, 27.9], [-10.45, 2.64, 27.9], [-8.96, 1.25, 28.07], [-10.48, 5.47, 28.0], [-2.99, 2.29, 48.91], [-1.5, 0.88, 48.91], [-2.99, 5.1, 48.91], [-1.5, 3.69, 48.91], [-1.5, 0.78, 46.8], [-2.99, 5.0, 46.8], [-1.5, 3.59, 46.8], [-2.99, 2.19, 46.8], [-2.99, 4.9, 44.7], [-1.5, 3.49, 44.7], [-2.99, 2.09, 44.7], [-1.5, 0.68, 44.7], [-1.5, 3.39, 42.6], [-2.99, 1.98, 42.6], [-1.5, 0.58, 42.6], [-2.99, 4.79, 42.6], [-2.99, 1.88, 40.49], [-1.5, 0.48, 40.49], [-2.99, 4.69, 40.49], [-1.5, 3.29, 40.49], [-1.5, 0.38, 38.39], [-2.99, 4.59, 38.39], [-1.5, 3.19, 38.39], [-2.99, 1.78, 38.39], [-2.99, 4.49, 36.29], [-1.5, 3.08, 36.29], [-2.99, 1.68, 36.29], [-1.5, 0.27, 36.29], [-1.5, 2.98, 34.19], [-2.99, 1.58, 34.19], [-1.5, 0.17, 34.19], [-2.99, 4.39, 34.19], [-3.0, 1.46, 32.13], [-1.5, 0.06, 32.13], [-3.0, 4.28, 32.1], [-1.5, 2.87, 32.1], [-1.51, 5.56, 30.04], [-2.99, 4.17, 30.04], [-1.52, 2.76, 30.04], [-2.99, 1.38, 30.02], [-0.01, 4.03, 28.08], [-1.5, 2.64, 27.89], [-0.01, 1.27, 28.08], [-1.46, 5.47, 28.0], [-5.97, 2.29, 48.91], [-4.48, 0.88, 48.91], [-5.97, 5.1, 48.91], [-4.48, 3.69, 48.91], [-4.48, 0.78, 46.8], [-5.97, 5.0, 46.8], [-4.48, 3.59, 46.8], [-5.97, 2.19, 46.8], [-5.97, 4.9, 44.7], [-4.48, 3.49, 44.7], [-5.97, 2.09, 44.7], [-4.48, 0.68, 44.7], [-4.48, 3.39, 42.6], [-5.97, 1.98, 42.6], [-4.48, 0.58, 42.6], [-5.97, 4.79, 42.6], [-5.97, 1.88, 40.49], [-4.48, 0.48, 40.49], [-5.97, 4.69, 40.49], [-4.48, 3.29, 40.49], [-4.48, 0.38, 38.39], [-5.97, 4.59, 38.39], [-4.48, 3.19, 38.39], [-5.97, 1.78, 38.39], [-5.97, 4.49, 36.29], [-4.48, 3.08, 36.29], [-5.97, 1.68, 36.29], [-4.48, 0.27, 36.29], [-4.48, 2.98, 34.19], [-5.97, 1.58, 34.19], [-4.48, 0.17, 34.19], [-5.97, 4.39, 34.19], [-5.97, 1.46, 32.12], [-4.48, 0.06, 32.13], [-5.97, 4.28, 32.1], [-4.48, 2.87, 32.12], [-4.49, 5.56, 30.0], [-5.97, 4.17, 30.03], [-4.49, 2.78, 30.02], [-5.97, 1.38, 30.02], [-2.96, 4.07, 27.9], [-4.47, 2.65, 27.95], [-2.99, 1.25, 28.07], [-4.47, 5.48, 27.98]], "largest_force_eV_per_A": 0.054}, "notes_on_the_results": {"warnings": ["KMgH₃'s bare levels, and so the dipole, are those of its partly filled plane, and may be far from a real surface's. So may the line-up, where the crystals hardly bond.", "Alone, the slab of CrN has states deep in its gap, as a face that isn't fully reconstructed does. Its bare levels, the dipole and the work may therefore be far from a real surface's, and so may the line-up where the crystals hardly bond."]}, "run_times": ["structure search with the learned potential PET-MAD and D3 (281 atoms): 545 s on 16 vCPUs (AMD EPYC).", "r²SCAN+rVV10 potentials and edges of a bulk crystal in our DFT code, 2 runs (4 to 5 atoms): 5 to 7 s each on 16 vCPUs (AMD EPYC).", "HSE06 band edges of a bulk crystal in our DFT code, 2 runs (4 to 5 atoms): 4 to 26 s each on 16 vCPUs (Intel Xeon).", "r²SCAN+rVV10 relaxation of a slab in our DFT code (281 atoms): 1,549 s on 60 vCPUs (Intel Xeon).", "r²SCAN+rVV10 single point of a slab in our DFT code (281 atoms): 284 s on 60 vCPUs (AMD EPYC).", "r²SCAN+rVV10 relaxation of a slab in our DFT code, 2 runs (105 to 176 atoms): 64 to 463 s each on 16 vCPUs (AMD EPYC).", "r²SCAN+rVV10 single point of a slab in our DFT code, 2 runs (105 to 176 atoms): 23 to 247 s each on 16 vCPUs (AMD EPYC)."]}